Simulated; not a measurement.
{"material": "Fm-3m La(100) on P4/nmm LaOBr(001)", "family": "metals on semiconductors and insulators", "design": {"substrate": "LaOBr", "film": "La Fm-3m", "fit": 1}, "method": "One abrupt interface between two stoichiometric slabs in vacuum, at 0 K, with the film strained to the substrate. Indices are on the axes of each space group's standard setting. Each crystal was relaxed beforehand in r²SCAN+rVV10 in VASP. The learned potential PET-MAD ranked its faces and endings, and with D3 chose the arrangement, and but for magnetic metals and some other magnets set the film's thinning and inner displacements and each slab's far face, which DFT holds as they are. r²SCAN+rVV10 in our DFT code (PAW, 480 eV, dipole correction) relaxed up to 6 Å on each side of the interface, and the same atoms of each slab alone, for up to three pairs of endings. The values are those of the pair with the highest work of separation less the cost of its two cuts, which is the potential's less what the bare slabs gain in DFT. Band edges are those of the unstrained bulk crystals in HSE06, plus any spin–orbit shift from r²SCAN in VASP, lined up by the atoms' potentials in each slab's middle, and followed to the interface along any field there.", "check_against_measurements": {"summary": "The barriers were compared with published measurements on 249 pairs, whatever face was measured and with a pair's two barriers related by its measured gap, and were 0.45 eV off for electrons and 0.53 for holes (root mean square), with the largest misses on wide gaps. Their differences between two substrates under one metal beat predicting none, though for electrons only narrowly without the gaps of over 5 eV, but those between two metals on one substrate didn't: they were 0.44 eV off against 0.38, though 70% of those measured at 0.2 eV or more had the right sign. The works were compared with those of 62 pairs, mostly from liquid drops on ceramics or glass and then raised by 28% (the median by which the solid metals' calculated surface energies exceed their liquids' measured surface tensions), and were 0.76 J/m² too high on average, most of all on nitrides, SiC and diamond, and their differences were worse than predicting none (1.04 against 0.54 J/m²). The dipole is unchecked. Where two metals' barriers were calculated to differ by 0.65 eV or more, the measured difference was typically a third of that, so a ranking of metals is the calculation's, and may not hold in real contacts. The 25 electron barriers that were calculated at 0.6 eV or less, with 1.5 eV or more for holes, were 0.5 eV too low on average. About a fifth of the library was added after this comparison: most of its magnets, ordered alloys and semimetals, every crystal of over 24 atoms, and those with Pr, Nd or a noble gas. Eleven electron barriers with those metals, seven of them Cr's, were then 0.77 eV off, or 0.43 without Cr on BN, which was 2.2 eV too low. Three more were stopped unfinished.", "properties": {"electron barrier": {"bar": "missed, with an error in a change of substrate of 0.63 eV, against a bar of 0.40 and 1.31 for predicting no change", "least_change_taken_as_resolved": "0.65 eV"}, "hole barrier": {"bar": "missed, with an error in a change of substrate of 0.80 eV, against a bar of 0.40 and 1.71 for predicting no change", "least_change_taken_as_resolved": "0.8 eV"}}, "failed": {"a barrier's change between two metals on one substrate": "an error of 0.44 eV, against a bar of 0.40 and 0.38 for predicting no change", "work of separation": "an error in a change of 1.04 J/m², against a bar of 0.45 and 0.54 for predicting no change"}}, "known_limit": "Against measurements of liquid metals on crystals with a gap, this method's works of separation did worse than predicting no change. They are those of ideal, clean faces, and can be many times the measured ones, above all on diamond, SiC and nitrides.", "warnings": ["Nothing tests how far the two crystals would react in time, or whether this interface could be grown. Other faces, endings or oxygen contents can give very different values."], "caution": "Some of these results are doubtful; see the notes after them.", "substrate": {"formula": "LaOBr", "space_group": "P4/nmm", "lattice_lengths_A": [4.143, 4.143, 7.401], "face": "(001)", "cells_in_the_ending": 1, "outer_planes_before_relaxing": "Br, La at 1.5 Å, O₂ at 2.7 Å", "on_the_relaxed_bare_face": "each element's outermost atom lies at a depth of 0.0 Å for Br, 1.6 Å for La and 2.8 Å for O", "hse06_gap_eV": 5.02, "r2scan_rvv10_gap_without_spin_orbit_coupling_eV": 4.18, "spin_orbit_coupling_included": true, "bare_ionisation_energy_eV": 7.65, "bare_electron_affinity_eV": 2.63}, "film": {"formula": "La", "space_group": "Fm-3m", "lattice_lengths_A": [5.255, 5.255, 5.255], "face": "(100)", "cells_in_the_ending": 1, "outer_planes_before_relaxing": "La, La at 2.6 Å", "note": "The lattice lengths are the unstrained crystal's, and the bare levels the strained film's.", "bare_work_function_eV": 2.83}, "fit": "5 cells of La(100) on 4 of LaOBr(001), with [031] along [100], in 68.7 Å² and 97 atoms; the film is strained by −0.3% and −0.3% in the plane and +1.0% along its normal", "values": {"electron_barrier_eV": 0.55, "hole_barrier_eV": 4.48, "work_of_separation_J_per_m2": 0.51, "shortest_distance_across_A": 3.2, "interface_dipole_eV": -0.35}, "standard_errors": {"electron_barrier_eV": 0.2, "hole_barrier_eV": 0.2, "interface_dipole_eV": 0.2}, "definitions": {"electron_barrier_eV": "The substrate's conduction edge less the Fermi level.", "hole_barrier_eV": "The Fermi level less the substrate's valence edge.", "work_of_separation_J_per_m2": "The energy to part the interface into two relaxed slabs, with the film still strained.", "shortest_distance_across_A": "The shortest distance between an atom of the substrate and one of the film.", "interface_dipole_eV": "How far joining raises the film's levels against the substrate's, from where a common vacuum level puts them.", "standard_errors": "Rough allowances for tied endings, a field in a slab, charge in r²SCAN's bands or a semimetal's gap on the k-mesh. They aren't statistical, and leave out the method's own error."}, "search": ["the learned potential PET-MAD, with D3's dispersion, relaxed 32 placings, and has a work of separation of 0.89 J/m² for this one", "LaOBr ends, before relaxing and in one cell of its face, in Br, La at 1.5 Å, O₂ at 2.7 Å"], "other_endings": [], "bonding": "shortest distance across 3.20 Å (La–Br, the film's atom first); contacts within 1.17 times their covalent radii and 0.7 Å of both atoms' shortest: La–Br 17.5 per nm² at 3.20–3.63 Å, La–La 1.5 per nm² at 3.90 Å", "structure": {"cell_A": [[8.287, 0.0, 0.0], [0.0, 8.287, 0.0], [0.0, 0.0, 46.08]], "symbols": "Br La O O La Br Br La O O La Br Br La O O La Br Br La O O La Br Br La O O La Br Br La O O La Br Br La O O La Br Br La O O La Br Br La O O La Br Br La O O La Br Br La O O La Br Br La O O La Br La La La La La La La La La La La La La La La La La La La La La La La La La", "substrate_atoms": 72, "positions_from_the_learned_potential_A": [[2.07, 0.0, 6.55], [0.0, 2.07, 8.14], [0.01, 0.0, 9.34], [2.08, 2.07, 9.33], [2.07, 0.0, 10.54], [0.0, 2.07, 12.03], [2.07, 0.0, 14.05], [0.0, 2.07, 15.55], [0.0, 0.0, 16.74], [2.07, 2.07, 16.74], [2.07, 0.0, 17.93], [0.0, 2.07, 19.43], [2.07, 0.0, 21.45], [0.01, 2.08, 22.83], [0.02, 0.0, 24.08], [2.07, 2.08, 24.13], [2.07, 0.0, 25.23], [8.23, 2.02, 26.94], [2.07, 4.15, 6.55], [0.0, 6.22, 8.14], [0.01, 4.15, 9.34], [2.08, 6.22, 9.33], [2.07, 4.15, 10.54], [0.0, 6.21, 12.03], [2.07, 4.14, 14.05], [0.0, 6.21, 15.55], [0.0, 4.14, 16.74], [2.07, 6.21, 16.74], [2.07, 4.14, 17.93], [0.0, 6.21, 19.43], [2.07, 4.14, 21.45], [0.01, 6.2, 22.83], [0.02, 4.15, 24.13], [2.07, 6.2, 24.12], [2.07, 4.15, 25.26], [8.23, 6.28, 26.95], [6.21, 0.0, 6.55], [4.15, 2.07, 8.14], [4.15, 0.0, 9.34], [6.22, 2.07, 9.33], [6.22, 0.0, 10.54], [4.14, 2.07, 12.03], [6.21, 0.0, 14.05], [4.14, 2.07, 15.55], [4.14, 0.0, 16.74], [6.21, 2.07, 16.74], [6.21, 0.0, 17.93], [4.14, 2.07, 19.43], [6.21, 0.0, 21.45], [4.13, 2.08, 22.83], [4.13, 0.0, 24.08], [6.22, 2.09, 24.08], [6.22, 0.0, 25.15], [4.19, 2.0, 26.95], [6.21, 4.15, 6.55], [4.15, 6.22, 8.14], [4.15, 4.15, 9.34], [6.22, 6.22, 9.33], [6.22, 4.15, 10.54], [4.14, 6.21, 12.03], [6.21, 4.14, 14.05], [4.14, 6.21, 15.55], [4.14, 4.14, 16.74], [6.21, 6.21, 16.74], [6.21, 4.14, 17.93], [4.14, 6.21, 19.43], [6.21, 4.14, 21.45], [4.13, 6.2, 22.83], [4.14, 4.14, 24.13], [6.22, 6.2, 24.08], [6.22, 4.14, 25.23], [4.2, 6.25, 26.95], [2.88, 6.62, 39.53], [2.06, 4.13, 37.17], [2.88, 6.63, 34.43], [2.07, 4.15, 31.83], [2.12, 6.74, 29.37], [4.54, 3.3, 39.53], [3.72, 0.82, 37.17], [4.54, 3.31, 34.43], [3.78, 0.88, 31.77], [4.67, 4.08, 29.36], [7.85, 4.96, 39.53], [7.03, 2.48, 37.17], [7.86, 4.97, 34.43], [7.07, 2.42, 31.76], [7.75, 4.2, 29.37], [1.23, 1.64, 39.53], [0.4, 7.45, 37.17], [1.23, 1.65, 34.43], [0.35, 7.43, 31.78], [2.01, 1.54, 29.36], [6.2, 8.27, 39.53], [5.37, 5.79, 37.17], [6.2, 8.28, 34.43], [5.34, 5.85, 31.78], [6.2, 8.29, 28.99]], "relaxed_positions_A": [[2.07, 0.0, 6.55], [0.0, 2.07, 8.14], [0.01, 0.0, 9.34], [2.08, 2.07, 9.33], [2.07, 0.0, 10.54], [0.0, 2.07, 12.03], [2.07, 0.0, 14.05], [0.0, 2.07, 15.55], [0.0, 0.0, 16.74], [2.07, 2.07, 16.74], [2.07, 0.0, 17.93], [0.0, 2.07, 19.43], [2.07, 0.0, 21.45], [0.01, 2.08, 22.94], [0.01, 0.0, 24.12], [2.07, 2.09, 24.17], [2.07, 0.0, 25.34], [8.22, 2.04, 26.92], [2.07, 4.15, 6.55], [0.0, 6.22, 8.14], [0.01, 4.15, 9.34], [2.08, 6.22, 9.33], [2.07, 4.15, 10.54], [0.0, 6.21, 12.03], [2.07, 4.14, 14.05], [0.0, 6.21, 15.55], [0.0, 4.14, 16.74], [2.07, 6.21, 16.74], [2.07, 4.14, 17.93], [0.0, 6.21, 19.43], [2.07, 4.14, 21.45], [0.01, 6.2, 22.94], [0.01, 4.14, 24.17], [2.07, 6.2, 24.17], [2.07, 4.14, 25.37], [8.25, 6.28, 26.92], [6.21, 0.0, 6.55], [4.15, 2.07, 8.14], [4.15, 0.0, 9.34], [6.22, 2.07, 9.33], [6.22, 0.0, 10.54], [4.14, 2.07, 12.03], [6.21, 0.0, 14.05], [4.14, 2.07, 15.55], [4.14, 0.0, 16.74], [6.21, 2.07, 16.74], [6.21, 0.0, 17.93], [4.14, 2.07, 19.43], [6.21, 0.0, 21.45], [4.13, 2.08, 22.94], [4.13, -0.0, 24.12], [6.21, 2.09, 24.12], [6.21, -0.0, 25.25], [4.18, 2.0, 26.92], [6.21, 4.15, 6.55], [4.15, 6.22, 8.14], [4.15, 4.15, 9.34], [6.22, 6.22, 9.33], [6.22, 4.15, 10.54], [4.14, 6.21, 12.03], [6.21, 4.14, 14.05], [4.14, 6.21, 15.55], [4.14, 4.14, 16.74], [6.21, 6.21, 16.74], [6.21, 4.14, 17.93], [4.14, 6.21, 19.43], [6.21, 4.14, 21.45], [4.13, 6.2, 22.94], [4.13, 4.14, 24.17], [6.21, 6.2, 24.12], [6.21, 4.14, 25.34], [4.21, 6.25, 26.92], [2.89, 6.62, 39.74], [2.06, 4.14, 37.38], [2.89, 6.63, 34.64], [2.06, 4.14, 32.05], [2.21, 6.76, 29.38], [4.55, 3.3, 39.74], [3.72, 0.82, 37.38], [4.55, 3.31, 34.64], [3.83, 0.92, 31.98], [4.69, 4.01, 29.37], [7.86, 4.96, 39.74], [7.04, 2.48, 37.38], [7.86, 4.97, 34.64], [7.12, 2.37, 31.97], [7.74, 4.28, 29.38], [1.23, 1.65, 39.74], [0.41, 7.45, 37.38], [1.23, 1.65, 34.64], [0.29, 7.37, 31.98], [1.93, 1.52, 29.38], [6.2, 8.27, 39.74], [5.38, 5.79, 37.38], [6.21, 8.28, 34.64], [5.29, 5.91, 31.98], [6.21, 8.29, 29.15]], "largest_force_eV_per_A": 0.05}, "notes_on_the_results": {"warnings": ["The Fermi level has reached r²SCAN's own conduction band, whose carriers hold it back, so the barriers are less sure. The edges are read just behind the relaxed atoms."]}, "run_times": ["structure search with the learned potential PET-MAD and D3 (97 atoms): 105 s on 16 vCPUs (Intel Xeon).", "r²SCAN+rVV10 potentials and edges of a bulk crystal in our DFT code (6 atoms): 14 s on 16 vCPUs (Intel Xeon).", "HSE06 band edges of a bulk crystal in our DFT code (6 atoms): 6 s on 16 vCPUs (AMD EPYC).", "r²SCAN+rVV10 relaxation of a slab in our DFT code, 2 runs (72 to 97 atoms): 61 to 599 s each on 16 vCPUs (Intel Xeon).", "r²SCAN+rVV10 single point of a slab in our DFT code (97 atoms): 1,346 s on 16 vCPUs (Intel Xeon).", "r²SCAN+rVV10 single point of a slab in our DFT code, 2 runs (25 to 72 atoms): 51 to 76 s each on 16 vCPUs (Intel Xeon).", "r²SCAN+rVV10 relaxation of a slab in our DFT code (25 atoms): 116 s on 16 vCPUs (Intel Xeon)."]}